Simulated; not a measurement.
{"material": "F-43m BN(110) on Imma MgB₇(011)", "family": "junctions of semiconductors and insulators", "design": {"substrate": "MgB7", "film": "BN F-43m", "fit": 1}, "method": "One abrupt interface between two stoichiometric slabs in vacuum, at 0 K, with the film strained to the substrate. Indices are on the axes of each space group's standard setting. Each crystal was relaxed beforehand in r²SCAN+rVV10 in VASP. The learned potential PET-MAD ranked its faces and endings, and with D3 chose the arrangement, and but for magnetic metals and some other magnets set the film's thinning and inner displacements and each slab's far face, which DFT holds as they are. r²SCAN+rVV10 in our DFT code (PAW, 480 eV, dipole correction) relaxed up to 6 Å on each side of the interface, and the same atoms of each slab alone, for up to three pairs of endings. The values are those of the pair with the highest work of separation less the cost of its two cuts, which is the potential's less what the bare slabs gain in DFT. Band edges are those of the unstrained bulk crystals in HSE06, plus any spin–orbit shift from r²SCAN in VASP, lined up by the atoms' potentials in each slab's middle, and followed to the interface along any field there.", "check_against_measurements": {"summary": "The valence offsets were compared with published measurements on 103 pairs, whatever face was measured, and the conduction offsets on 40, many of them derived from measured gaps. They were 0.91 and 0.93 eV off (root mean square). Half of the valence offsets were within 0.38 eV, but 19 missed by over 1 eV, and the worst by 3.9 eV. Sorted afterwards, those with a face that is said to be made neutral by a partly filled plane, or with a warning of a field, did no better than predicting no change, and those with a gap of over 6 eV were about 1.2 eV off. The work and the dipole are unchecked. About a fifth of the library was added after this comparison: most of its magnets, ordered alloys and semimetals, every crystal of over 24 atoms, and those with Pr, Nd or a noble gas.", "properties": {"valence offset": {"bar": "missed, with a mean error in a change of 0.92 eV, against a bar of 0.35 and 1.76 for predicting no change", "least_change_taken_as_resolved": "0.95 eV"}, "conduction offset": {"bar": "missed, with a mean error in a change of 0.70 eV, against a bar of 0.35 and 1.42 for predicting no change", "least_change_taken_as_resolved": "0.95 eV"}}}, "known_limit": "Our DFT code often warns that a k-mesh, which is shifted off Γ, lacks the crystal's symmetry. For 107 bulk crystals with that warning, the HSE06 gaps were within 0.1 eV of VASP's. Its effect on the slabs is untested.", "warnings": ["Only those faces of MgB₇ that have small cells were tried, so it may have one of lower energy.", "Nothing tests how far the two crystals would react in time, or whether this interface could be grown. Other faces, endings or oxygen contents can give very different values."], "caution": "Some of these results are doubtful; see the notes after them.", "substrate": {"formula": "MgB7", "space_group": "Imma", "lattice_lengths_A": [5.954, 10.416, 8.092], "face": "(011)", "cells_in_the_ending": 1, "outer_planes_before_relaxing": "MgB₅, B₄ at 1.1 Å, B at 1.3 Å, B at 2.0 Å", "on_the_relaxed_bare_face": "each element's outermost atom lies at a depth of 0.0 Å for B and 0.2 Å for Mg", "hse06_gap_eV": 2.15, "r2scan_rvv10_gap_without_spin_orbit_coupling_eV": 1.67, "spin_orbit_coupling_included": false, "bare_ionisation_energy_eV": 5.93, "bare_electron_affinity_eV": 3.78}, "film": {"formula": "BN", "space_group": "F-43m", "lattice_lengths_A": [3.611, 3.611, 3.611], "face": "(110)", "cells_in_the_ending": 1, "outer_planes_before_relaxing": "BN, BN at 1.3 Å, BN at 2.6 Å", "on_the_relaxed_bare_face": "each element's outermost atom lies at a depth of 0.0 Å for N and 0.2 Å for B", "note": "The lattice lengths are the unstrained crystal's, and the bare levels the strained film's.", "hse06_gap_eV": 5.79, "r2scan_rvv10_gap_without_spin_orbit_coupling_eV": 4.96, "spin_orbit_coupling_included": false, "bare_ionisation_energy_eV": 7.87, "bare_electron_affinity_eV": 2.08}, "fit": "9 cells of BN(110) on 2 of MgB₇(011), with [1-11] along [100], in 78.5 Å² and 390 atoms; the film is strained by −0.6% and −4.8% in the plane and +0.5% along its normal", "values": {"valence_offset_eV": -1.6, "conduction_offset_eV": 2.04, "work_of_separation_J_per_m2": 1.64, "shortest_distance_across_A": 1.6, "interface_dipole_eV": 0.34, "alignment": "straddling (type I), with the lower conduction edge in MgB₇ and the higher valence edge in MgB₇"}, "standard_errors": {}, "definitions": {"valence_offset_eV": "The film's valence edge less the substrate's.", "conduction_offset_eV": "The film's conduction edge less the substrate's.", "work_of_separation_J_per_m2": "The energy to part the interface into two relaxed slabs, with the film still strained.", "shortest_distance_across_A": "The shortest distance between an atom of the substrate and one of the film.", "interface_dipole_eV": "How far joining raises the film's levels against the substrate's, from where a common vacuum level puts them."}, "search": ["the learned potential PET-MAD, with D3's dispersion, relaxed 32 placings, and has a work of separation of 1.64 J/m² for this one", "MgB₇ ends, before relaxing and in one cell of its face, in MgB₅, B₄ at 1.1 Å, B at 1.3 Å, B at 2.0 Å", "BN ends, before relaxing and in one cell of its face, in BN, BN at 1.3 Å, BN at 2.6 Å"], "other_endings": [], "bonding": "shortest distance across 1.60 Å (N–B, the film's atom first); contacts within 1.17 times their covalent radii and 0.7 Å of both atoms' shortest: N–B 3.8 per nm² at 1.60–1.72 Å, B–B 3.8 per nm² at 1.76–1.86 Å, N–Mg 3.8 per nm² at 1.99–2.37 Å, B–Mg 2.5 per nm² at 2.33–2.45 Å", "structure": {"cell_A": [[5.954, 0.0, 0.0], [0.0, 13.19, 0.0], [0.0, 0.0, 46.08]], "symbols": "B B Mg B B B B B B B B B B B B Mg Mg B B B B B B B B B B B B Mg B B B B Mg B B B B B B B B B B B B Mg Mg B B B B B B B B B B B B Mg B B B B Mg B B B B B B B B B B B B Mg Mg B B B B B B B B B B B B Mg B B B B Mg B B B B B B B B B B B B Mg Mg B B B B B B B B B B B B Mg B B B B Mg B B B B B B B B B B B B Mg Mg B B B B B B B B B B B B Mg B B B B Mg B B B B B B B B B B B B Mg Mg B B B B B B B B B B B B Mg B B B N B N B N B N B N B N B N B N B N B N B N B N B N B N B N B N B N B N B N B N B N B N B N B N B N B N B N B N B N B N B N B N B N B N B N B N B N B N B N B N B N B N B N B N B N B N B N B N B N B N B N B N B N B N B N B N B N B N B N B N B N B N B N B N B N B N B N B N B N B N B N B N B N B N B N B N B N B N B N B N B N B N B N B N B N B N B N B N B N B N B N B N B N B N B N B N B N B N B N", "substrate_atoms": 192, "positions_from_the_learned_potential_A": [[3.83, 2.18, 6.94], [2.13, 2.18, 6.94], [3.0, 4.42, 7.09], [1.6, 0.4, 6.99], [4.36, 0.41, 6.99], [5.95, 5.99, 7.23], [0.0, 0.29, 7.52], [2.98, 1.0, 7.86], [0.91, 2.99, 7.91], [5.04, 2.99, 7.92], [0.0, 4.53, 8.15], [5.95, 1.72, 8.74], [1.45, 4.09, 9.19], [4.51, 4.1, 9.2], [2.98, 4.87, 9.33], [4.44, 6.51, 9.29], [1.51, 6.5, 9.29], [2.98, 1.47, 9.63], [4.49, 2.37, 9.58], [1.47, 2.37, 9.58], [0.0, 4.81, 10.0], [0.0, 1.98, 10.58], [5.04, 3.52, 10.85], [0.92, 3.52, 10.85], [2.98, 5.56, 10.93], [5.95, 6.39, 10.89], [0.0, 0.64, 11.66], [4.45, 6.16, 11.79], [1.51, 6.16, 11.79], [2.98, 1.88, 11.84], [2.05, 4.41, 11.94], [3.9, 4.41, 11.94], [0.93, 0.48, 13.21], [5.03, 0.48, 13.21], [0.0, 3.01, 13.3], [1.51, 5.32, 13.36], [4.45, 5.32, 13.36], [2.98, 4.25, 13.48], [0.0, 5.15, 14.21], [2.98, 5.94, 14.23], [3.9, 1.35, 14.31], [2.05, 1.35, 14.31], [2.98, 2.88, 14.55], [2.98, 0.07, 15.17], [4.45, 2.5, 15.55], [1.51, 2.5, 15.55], [0.0, 3.37, 15.6], [1.49, 4.93, 15.77], [4.47, 4.93, 15.77], [2.98, 6.49, 15.94], [1.51, 0.77, 15.98], [4.45, 0.77, 15.98], [2.98, 3.19, 16.37], [2.98, 0.38, 16.99], [2.05, 1.92, 17.22], [3.9, 1.92, 17.22], [0.0, 3.92, 17.31], [2.98, 4.71, 17.32], [0.0, 5.6, 18.06], [1.47, 4.53, 18.18], [4.48, 4.53, 18.18], [0.0, 0.25, 18.23], [5.03, 2.78, 18.33], [0.93, 2.78, 18.33], [0.93, 5.45, 19.6], [5.03, 5.45, 19.6], [2.98, 1.38, 19.69], [4.48, 3.69, 19.75], [1.47, 3.69, 19.75], [0.0, 2.62, 19.87], [2.96, 3.49, 20.62], [0.01, 4.3, 20.6], [3.92, 6.33, 20.63], [2.07, 6.34, 20.68], [5.91, 1.28, 20.95], [2.99, 5.05, 21.5], [1.41, 0.91, 21.93], [4.43, 0.9, 21.98], [2.91, 1.79, 21.98], [4.48, 3.32, 22.14], [1.47, 3.37, 22.24], [0.02, 4.92, 22.23], [1.55, 5.76, 22.36], [4.47, 5.74, 22.23], [5.9, 1.57, 22.79], [3.04, 5.37, 23.31], [4.94, 0.34, 23.68], [0.87, 0.34, 23.58], [2.84, 2.34, 23.76], [5.9, 3.02, 23.84], [3.07, 3.98, 24.29], [4.3, 2.95, 24.44], [1.41, 2.97, 24.75], [5.37, 5.19, 24.35], [1.9, 1.19, 24.67], [3.67, 1.22, 24.78], [0.85, 8.77, 6.94], [5.11, 8.77, 6.94], [0.02, 11.01, 7.09], [4.58, 7.0, 6.99], [1.38, 7.01, 6.99], [2.98, 12.58, 7.23], [2.98, 6.88, 7.52], [0.0, 7.6, 7.86], [3.89, 9.58, 7.91], [2.07, 9.58, 7.92], [2.98, 11.12, 8.15], [2.98, 8.31, 8.74], [4.43, 10.69, 9.19], [1.53, 10.69, 9.2], [0.0, 11.46, 9.33], [1.46, 13.1, 9.29], [4.49, 13.1, 9.29], [0.0, 8.07, 9.63], [1.51, 8.96, 9.58], [4.44, 8.96, 9.58], [2.98, 11.4, 10.0], [2.98, 8.57, 10.58], [2.06, 10.12, 10.85], [3.9, 10.12, 10.85], [5.95, 12.15, 10.93], [2.98, 12.98, 10.89], [2.98, 7.23, 11.66], [1.47, 12.76, 11.79], [4.48, 12.76, 11.79], [0.0, 8.47, 11.84], [5.03, 11.0, 11.94], [0.93, 11.0, 11.94], [3.9, 7.08, 13.21], [2.05, 7.08, 13.21], [2.98, 9.61, 13.3], [4.48, 11.92, 13.36], [1.47, 11.92, 13.36], [0.0, 10.85, 13.48], [2.98, 11.74, 14.21], [0.0, 12.53, 14.23], [0.93, 7.94, 14.31], [5.03, 7.94, 14.31], [0.0, 9.47, 14.55], [0.0, 6.67, 15.17], [1.47, 9.09, 15.55], [4.48, 9.09, 15.55], [2.98, 9.96, 15.6], [4.47, 11.52, 15.77], [1.49, 11.52, 15.77], [0.0, 13.08, 15.94], [4.48, 7.36, 15.98], [1.47, 7.36, 15.98], [0.0, 9.78, 16.37], [0.0, 6.98, 16.99], [5.03, 8.51, 17.22], [0.93, 8.51, 17.22], [2.98, 10.51, 17.31], [0.0, 11.3, 17.32], [2.98, 12.2, 18.06], [4.45, 11.13, 18.18], [1.51, 11.13, 18.18], [2.98, 6.84, 18.23], [2.05, 9.37, 18.33], [3.9, 9.37, 18.33], [3.9, 12.04, 19.6], [2.05, 12.04, 19.6], [0.0, 7.98, 19.69], [1.51, 10.29, 19.75], [4.45, 10.29, 19.75], [2.98, 9.22, 19.87], [0.01, 10.08, 20.67], [2.99, 10.89, 20.6], [0.89, 12.93, 20.69], [5.0, 12.93, 20.71], [3.01, 7.87, 20.92], [5.93, 11.65, 21.56], [4.51, 7.48, 21.87], [1.59, 7.48, 21.97], [0.06, 8.36, 21.98], [1.63, 9.88, 22.2], [4.51, 9.96, 22.35], [2.97, 11.63, 22.18], [4.46, 12.38, 22.39], [1.42, 12.38, 22.35], [3.1, 8.11, 22.74], [5.91, 11.97, 23.39], [2.18, 6.86, 23.6], [4.05, 6.87, 23.49], [0.19, 8.76, 23.78], [3.15, 9.36, 24.05], [0.2, 10.44, 24.18], [1.57, 9.62, 24.53], [4.78, 9.19, 24.83], [2.49, 11.84, 24.48], [5.28, 7.51, 24.63], [1.16, 7.61, 24.77], [3.08, 7.87, 38.9], [1.69, 8.06, 39.14], [1.2, 7.29, 37.88], [1.69, 5.84, 37.85], [1.2, 5.09, 36.53], [1.69, 8.02, 36.55], [1.2, 7.29, 35.27], [1.69, 5.83, 35.27], [3.19, 8.03, 33.99], [1.69, 8.02, 33.99], [1.2, 7.29, 32.71], [1.69, 5.83, 32.71], [1.2, 5.09, 31.43], [1.69, 8.02, 31.43], [1.2, 7.29, 30.14], [1.69, 5.83, 30.14], [1.2, 5.08, 28.9], [1.68, 8.02, 28.85], [1.17, 7.28, 27.57], [1.7, 5.82, 27.58], [1.12, 4.96, 26.53], [1.63, 8.02, 26.25], [5.06, 6.41, 38.9], [3.68, 6.6, 39.14], [3.18, 5.83, 37.88], [3.68, 4.37, 37.85], [3.19, 3.63, 36.53], [3.67, 6.56, 36.55], [3.19, 5.83, 35.27], [3.67, 4.36, 35.27], [5.17, 6.56, 33.99], [3.67, 6.56, 33.99], [3.19, 5.83, 32.71], [3.67, 4.36, 32.71], [3.19, 3.63, 31.43], [3.67, 6.56, 31.43], [3.19, 5.83, 30.14], [3.67, 4.36, 30.14], [3.21, 3.63, 28.85], [3.67, 6.55, 28.87], [3.2, 5.81, 27.55], [3.69, 4.35, 27.51], [3.24, 3.57, 26.19], [3.64, 6.57, 26.34], [1.09, 9.34, 38.9], [5.66, 9.53, 39.14], [5.17, 8.76, 37.88], [5.66, 7.31, 37.85], [5.17, 6.56, 36.53], [5.66, 9.49, 36.55], [5.17, 8.76, 35.27], [5.66, 7.29, 35.27], [1.2, 9.49, 33.99], [5.66, 9.49, 33.99], [5.17, 8.76, 32.71], [5.66, 7.29, 32.71], [5.17, 6.56, 31.43], [5.66, 9.49, 31.43], [5.17, 8.76, 30.14], [5.66, 7.29, 30.14], [5.16, 6.57, 28.87], [5.64, 9.49, 28.86], [5.13, 8.76, 27.58], [5.64, 7.33, 27.57], [5.12, 6.6, 26.3], [5.53, 9.57, 26.29], [3.08, 12.27, 38.9], [1.69, 12.46, 39.14], [1.2, 11.69, 37.88], [1.69, 10.24, 37.85], [1.2, 9.49, 36.53], [1.69, 12.42, 36.55], [1.2, 11.69, 35.27], [1.69, 10.22, 35.27], [3.19, 12.42, 33.99], [1.69, 12.42, 33.99], [1.2, 11.69, 32.71], [1.69, 10.22, 32.71], [1.2, 9.49, 31.43], [1.69, 12.42, 31.43], [1.2, 11.69, 30.14], [1.69, 10.22, 30.14], [1.19, 9.49, 28.85], [1.69, 12.42, 28.88], [1.21, 11.69, 27.58], [1.66, 10.23, 27.54], [1.12, 9.5, 26.25], [1.73, 12.45, 26.36], [5.06, 10.81, 38.9], [3.68, 10.99, 39.14], [3.18, 10.22, 37.88], [3.68, 8.77, 37.85], [3.19, 8.02, 36.53], [3.67, 10.95, 36.55], [3.19, 10.22, 35.27], [3.67, 8.76, 35.27], [5.17, 10.96, 33.99], [3.67, 10.96, 33.99], [3.19, 10.22, 32.71], [3.67, 8.76, 32.71], [3.19, 8.03, 31.43], [3.67, 10.96, 31.43], [3.19, 10.22, 30.14], [3.67, 8.76, 30.14], [3.17, 8.01, 28.88], [3.66, 10.95, 28.86], [3.14, 10.22, 27.57], [3.63, 8.77, 27.56], [3.08, 7.86, 26.47], [3.68, 11.1, 26.33], [1.09, 0.55, 38.9], [5.66, 0.73, 39.14], [5.17, 13.15, 37.88], [5.66, 11.7, 37.85], [5.17, 10.95, 36.53], [5.66, 0.7, 36.55], [5.17, 13.15, 35.27], [5.66, 11.69, 35.27], [1.2, 0.7, 33.99], [5.66, 0.7, 33.99], [5.17, 13.15, 32.71], [5.66, 11.69, 32.71], [5.17, 10.96, 31.43], [5.66, 0.7, 31.43], [5.17, 13.15, 30.14], [5.66, 11.69, 30.14], [5.16, 10.95, 28.9], [5.68, 0.71, 28.89], [5.21, 13.18, 27.6], [5.67, 11.72, 27.61], [5.05, 10.9, 26.59], [5.72, 0.71, 26.38], [3.08, 3.48, 38.9], [1.69, 3.66, 39.14], [1.2, 2.89, 37.88], [1.69, 1.44, 37.85], [1.2, 0.7, 36.53], [1.69, 3.63, 36.55], [1.2, 2.9, 35.27], [1.69, 1.43, 35.27], [3.19, 3.63, 33.99], [1.69, 3.63, 33.99], [1.2, 2.9, 32.71], [1.69, 1.43, 32.71], [1.2, 0.7, 31.43], [1.69, 3.63, 31.43], [1.2, 2.9, 30.14], [1.69, 1.43, 30.14], [1.22, 0.71, 28.87], [1.7, 3.63, 28.85], [1.23, 2.87, 27.58], [1.73, 1.45, 27.58], [1.22, 0.66, 26.29], [1.71, 3.62, 26.22], [5.06, 2.01, 38.9], [3.68, 2.2, 39.14], [3.18, 1.43, 37.88], [3.68, 13.17, 37.85], [3.19, 12.42, 36.53], [3.67, 2.16, 36.55], [3.19, 1.43, 35.27], [3.67, 13.15, 35.27], [5.17, 2.16, 33.99], [3.67, 2.16, 33.99], [3.19, 1.43, 32.71], [3.67, 13.15, 32.71], [3.19, 12.42, 31.43], [3.67, 2.16, 31.43], [3.19, 1.43, 30.14], [3.67, 13.15, 30.14], [3.19, 12.42, 28.92], [3.69, 2.17, 28.87], [3.2, 1.43, 27.61], [3.71, 0.01, 27.65], [3.11, 12.35, 26.65], [3.76, 2.09, 26.28], [1.09, 4.94, 38.9], [5.66, 5.13, 39.14], [5.17, 4.36, 37.88], [5.66, 2.91, 37.85], [5.17, 2.16, 36.53], [5.66, 5.09, 36.55], [5.17, 4.36, 35.27], [5.66, 2.89, 35.27], [1.2, 5.09, 33.99], [5.66, 5.09, 33.99], [5.17, 4.36, 32.71], [5.66, 2.89, 32.71], [5.17, 2.16, 31.43], [5.66, 5.09, 31.43], [5.17, 4.36, 30.14], [5.66, 2.89, 30.14], [5.19, 2.17, 28.9], [5.65, 5.09, 28.86], [5.17, 4.38, 27.56], [5.7, 2.92, 27.58], [5.16, 1.99, 26.56], [5.7, 5.17, 26.31]], "relaxed_positions_A": [[3.83, 2.18, 6.94], [2.13, 2.18, 6.94], [3.0, 4.42, 7.09], [1.6, 0.4, 6.99], [4.36, 0.41, 6.99], [5.95, 5.99, 7.23], [0.0, 0.29, 7.52], [2.98, 1.0, 7.86], [0.91, 2.99, 7.91], [5.04, 2.99, 7.92], [0.0, 4.53, 8.15], [5.95, 1.72, 8.74], [1.45, 4.09, 9.19], [4.51, 4.1, 9.2], [2.98, 4.87, 9.33], [4.44, 6.51, 9.29], [1.51, 6.5, 9.29], [2.98, 1.47, 9.63], [4.49, 2.37, 9.58], [1.47, 2.37, 9.58], [0.0, 4.81, 10.0], [0.0, 1.98, 10.58], [5.04, 3.52, 10.85], [0.92, 3.52, 10.85], [2.98, 5.56, 10.93], [5.95, 6.39, 10.89], [0.0, 0.64, 11.66], [4.45, 6.16, 11.79], [1.51, 6.16, 11.79], [2.98, 1.88, 11.84], [2.05, 4.41, 11.94], [3.9, 4.41, 11.94], [0.93, 0.48, 13.21], [5.03, 0.48, 13.21], [0.0, 3.01, 13.3], [1.51, 5.32, 13.36], [4.45, 5.32, 13.36], [2.98, 4.25, 13.48], [0.0, 5.15, 14.21], [2.98, 5.94, 14.23], [3.9, 1.35, 14.31], [2.05, 1.35, 14.31], [2.98, 2.88, 14.55], [2.98, 0.07, 15.17], [4.45, 2.5, 15.55], [1.51, 2.5, 15.55], [0.0, 3.37, 15.6], [1.49, 4.93, 15.77], [4.47, 4.93, 15.77], [2.98, 6.49, 15.94], [1.51, 0.77, 15.98], [4.45, 0.77, 15.98], [2.98, 3.19, 16.37], [2.98, 0.38, 16.99], [2.05, 1.92, 17.22], [3.9, 1.92, 17.22], [0.0, 3.92, 17.31], [2.98, 4.71, 17.32], [0.0, 5.6, 18.06], [1.47, 4.53, 18.18], [4.48, 4.53, 18.18], [0.0, 0.25, 18.23], [5.03, 2.78, 18.33], [0.93, 2.78, 18.33], [0.93, 5.45, 19.6], [5.03, 5.45, 19.6], [2.98, 1.38, 19.69], [4.48, 3.69, 19.75], [1.47, 3.69, 19.75], [0.0, 2.62, 19.87], [2.96, 3.5, 20.64], [0.02, 4.28, 20.59], [3.92, 6.34, 20.65], [2.08, 6.34, 20.7], [5.91, 1.27, 20.95], [3.0, 5.05, 21.52], [1.42, 0.91, 21.94], [4.43, 0.89, 21.99], [2.91, 1.78, 22.02], [4.5, 3.31, 22.16], [1.48, 3.38, 22.33], [0.04, 4.99, 22.19], [1.57, 5.77, 22.38], [4.47, 5.75, 22.26], [5.9, 1.53, 22.8], [3.05, 5.35, 23.34], [4.96, 0.3, 23.67], [0.87, 0.31, 23.6], [2.85, 2.3, 23.81], [5.92, 2.89, 23.97], [3.11, 3.95, 24.33], [4.32, 2.84, 24.5], [1.46, 2.92, 24.82], [5.33, 5.11, 24.4], [1.91, 1.13, 24.73], [3.69, 1.11, 24.78], [0.85, 8.77, 6.94], [5.11, 8.77, 6.94], [0.02, 11.01, 7.09], [4.58, 7.0, 6.99], [1.38, 7.01, 6.99], [2.98, 12.58, 7.23], [2.98, 6.88, 7.52], [0.0, 7.6, 7.86], [3.89, 9.58, 7.91], [2.07, 9.58, 7.92], [2.98, 11.12, 8.15], [2.98, 8.31, 8.74], [4.43, 10.69, 9.19], [1.53, 10.69, 9.2], [0.0, 11.46, 9.33], [1.46, 13.1, 9.29], [4.49, 13.1, 9.29], [0.0, 8.07, 9.63], [1.51, 8.96, 9.58], [4.44, 8.96, 9.58], [2.98, 11.4, 10.0], [2.98, 8.57, 10.58], [2.06, 10.12, 10.85], [3.9, 10.12, 10.85], [5.95, 12.15, 10.93], [2.98, 12.98, 10.89], [2.98, 7.23, 11.66], [1.47, 12.76, 11.79], [4.48, 12.76, 11.79], [0.0, 8.47, 11.84], [5.03, 11.0, 11.94], [0.93, 11.0, 11.94], [3.9, 7.08, 13.21], [2.05, 7.08, 13.21], [2.98, 9.61, 13.3], [4.48, 11.92, 13.36], [1.47, 11.92, 13.36], [0.0, 10.85, 13.48], [2.98, 11.74, 14.21], [0.0, 12.53, 14.23], [0.93, 7.94, 14.31], [5.03, 7.94, 14.31], [0.0, 9.47, 14.55], [0.0, 6.67, 15.17], [1.47, 9.09, 15.55], [4.48, 9.09, 15.55], [2.98, 9.96, 15.6], [4.47, 11.52, 15.77], [1.49, 11.52, 15.77], [0.0, 13.08, 15.94], [4.48, 7.36, 15.98], [1.47, 7.36, 15.98], [0.0, 9.78, 16.37], [0.0, 6.98, 16.99], [5.03, 8.51, 17.22], [0.93, 8.51, 17.22], [2.98, 10.51, 17.31], [0.0, 11.3, 17.32], [2.98, 12.2, 18.06], [4.45, 11.13, 18.18], [1.51, 11.13, 18.18], [2.98, 6.84, 18.23], [2.05, 9.37, 18.33], [3.9, 9.37, 18.33], [3.9, 12.04, 19.6], [2.05, 12.04, 19.6], [0.0, 7.98, 19.69], [1.51, 10.29, 19.75], [4.45, 10.29, 19.75], [2.98, 9.22, 19.87], [0.01, 10.1, 20.66], [2.98, 10.88, 20.59], [0.9, 12.94, 20.7], [5.0, 12.93, 20.71], [3.02, 7.87, 20.93], [5.94, 11.64, 21.54], [4.52, 7.47, 21.9], [1.58, 7.48, 21.99], [0.06, 8.35, 22.01], [1.61, 9.88, 22.21], [4.5, 9.95, 22.33], [2.96, 11.63, 22.16], [4.47, 12.36, 22.39], [1.41, 12.37, 22.34], [3.1, 8.11, 22.77], [5.91, 11.95, 23.37], [2.2, 6.86, 23.63], [4.04, 6.86, 23.52], [0.19, 8.73, 23.84], [3.16, 9.36, 24.08], [0.16, 10.41, 24.15], [1.58, 9.64, 24.59], [4.8, 9.21, 24.87], [2.45, 11.83, 24.53], [5.25, 7.49, 24.68], [1.25, 7.67, 24.82], [3.12, 7.88, 38.98], [1.74, 8.07, 39.22], [1.24, 7.3, 37.95], [1.74, 5.85, 37.93], [1.25, 5.1, 36.61], [1.73, 8.03, 36.63], [1.25, 7.3, 35.35], [1.73, 5.84, 35.35], [3.23, 8.04, 34.07], [1.73, 8.03, 34.07], [1.25, 7.3, 32.78], [1.73, 5.84, 32.78], [1.25, 5.1, 31.5], [1.73, 8.03, 31.5], [1.25, 7.3, 30.22], [1.73, 5.84, 30.22], [1.24, 5.09, 28.95], [1.72, 8.02, 28.92], [1.2, 7.28, 27.62], [1.73, 5.81, 27.65], [1.17, 4.96, 26.58], [1.68, 8.02, 26.32], [5.11, 6.42, 38.98], [3.72, 6.61, 39.22], [3.23, 5.84, 37.95], [3.72, 4.38, 37.93], [3.23, 3.64, 36.61], [3.72, 6.57, 36.63], [3.23, 5.84, 35.35], [3.72, 4.37, 35.35], [5.22, 6.57, 34.07], [3.72, 6.57, 34.07], [3.23, 5.84, 32.78], [3.72, 4.37, 32.78], [3.23, 3.64, 31.5], [3.72, 6.57, 31.5], [3.23, 5.84, 30.22], [3.72, 4.37, 30.22], [3.24, 3.64, 28.92], [3.71, 6.56, 28.94], [3.24, 5.81, 27.6], [3.74, 4.34, 27.58], [3.27, 3.58, 26.26], [3.68, 6.57, 26.41], [1.14, 9.35, 38.98], [5.71, 9.54, 39.22], [5.21, 8.77, 37.95], [5.71, 7.32, 37.93], [5.22, 6.57, 36.61], [5.7, 9.5, 36.63], [5.22, 8.77, 35.35], [5.7, 7.3, 35.35], [1.25, 9.5, 34.07], [5.7, 9.5, 34.07], [5.22, 8.77, 32.78], [5.7, 7.3, 32.78], [5.22, 6.57, 31.5], [5.7, 9.5, 31.5], [5.22, 8.77, 30.22], [5.7, 7.3, 30.22], [5.2, 6.57, 28.93], [5.69, 9.5, 28.93], [5.17, 8.77, 27.64], [5.68, 7.33, 27.64], [5.17, 6.62, 26.33], [5.58, 9.58, 26.35], [3.12, 12.28, 38.98], [1.74, 12.47, 39.22], [1.24, 11.7, 37.95], [1.74, 10.25, 37.93], [1.25, 9.5, 36.61], [1.73, 12.43, 36.63], [1.25, 11.7, 35.35], [1.73, 10.23, 35.35], [3.23, 12.43, 34.07], [1.73, 12.43, 34.07], [1.25, 11.7, 32.78], [1.73, 10.23, 32.78], [1.25, 9.5, 31.5], [1.73, 12.43, 31.5], [1.25, 11.7, 30.22], [1.73, 10.23, 30.22], [1.23, 9.49, 28.92], [1.73, 12.43, 28.95], [1.25, 11.69, 27.64], [1.7, 10.22, 27.61], [1.18, 9.5, 26.3], [1.75, 12.44, 26.43], [5.11, 10.82, 38.98], [3.72, 11.0, 39.22], [3.23, 10.23, 37.95], [3.72, 8.78, 37.93], [3.23, 8.03, 36.61], [3.72, 10.97, 36.63], [3.23, 10.23, 35.35], [3.72, 8.77, 35.35], [5.22, 10.97, 34.07], [3.72, 10.97, 34.07], [3.23, 10.23, 32.78], [3.72, 8.77, 32.78], [3.23, 8.04, 31.5], [3.72, 10.97, 31.5], [3.23, 10.23, 30.22], [3.72, 8.77, 30.22], [3.21, 8.02, 28.95], [3.7, 10.96, 28.94], [3.18, 10.23, 27.61], [3.67, 8.77, 27.62], [3.12, 7.86, 26.53], [3.72, 11.1, 26.39], [1.14, 0.56, 38.98], [5.71, 0.74, 39.22], [5.21, 13.16, 37.95], [5.71, 11.71, 37.93], [5.22, 10.96, 36.61], [5.7, 0.71, 36.63], [5.22, 13.17, 35.35], [5.7, 11.7, 35.35], [1.25, 0.71, 34.07], [5.7, 0.71, 34.07], [5.22, 13.17, 32.78], [5.7, 11.7, 32.78], [5.22, 10.97, 31.5], [5.7, 0.71, 31.5], [5.22, 13.17, 30.22], [5.7, 11.7, 30.22], [5.2, 10.96, 28.97], [5.72, 0.71, 28.96], [5.25, 13.18, 27.65], [5.71, 11.72, 27.68], [5.09, 10.91, 26.65], [5.74, 0.71, 26.43], [3.12, 3.49, 38.98], [1.74, 3.68, 39.22], [1.24, 2.9, 37.95], [1.74, 1.45, 37.93], [1.25, 0.71, 36.61], [1.73, 3.64, 36.63], [1.25, 2.91, 35.35], [1.73, 1.44, 35.35], [3.23, 3.64, 34.07], [1.73, 3.64, 34.07], [1.25, 2.91, 32.78], [1.73, 1.44, 32.78], [1.25, 0.71, 31.5], [1.73, 3.64, 31.5], [1.25, 2.91, 30.22], [1.73, 1.44, 30.22], [1.26, 0.71, 28.93], [1.74, 3.64, 28.92], [1.27, 2.88, 27.64], [1.76, 1.46, 27.65], [1.26, 0.67, 26.33], [1.75, 3.62, 26.28], [5.11, 2.02, 38.98], [3.72, 2.21, 39.22], [3.23, 1.44, 37.95], [3.72, 13.18, 37.93], [3.23, 12.43, 36.61], [3.72, 2.17, 36.63], [3.23, 1.44, 35.35], [3.72, 13.16, 35.35], [5.22, 2.17, 34.07], [3.72, 2.17, 34.07], [3.23, 1.44, 32.78], [3.72, 13.16, 32.78], [3.23, 12.43, 31.5], [3.72, 2.17, 31.5], [3.23, 1.44, 30.22], [3.72, 13.16, 30.22], [3.22, 12.43, 28.98], [3.73, 2.18, 28.94], [3.23, 1.44, 27.67], [3.74, 0.01, 27.71], [3.14, 12.36, 26.69], [3.8, 2.11, 26.35], [1.14, 4.95, 38.98], [5.71, 5.14, 39.22], [5.21, 4.37, 37.95], [5.71, 2.92, 37.93], [5.22, 2.17, 36.61], [5.7, 5.1, 36.63], [5.22, 4.37, 35.35], [5.7, 2.91, 35.35], [1.25, 5.1, 34.07], [5.7, 5.1, 34.07], [5.22, 4.37, 32.78], [5.7, 2.91, 32.78], [5.22, 2.17, 31.5], [5.7, 5.1, 31.5], [5.22, 4.37, 30.22], [5.7, 2.91, 30.22], [5.23, 2.17, 28.96], [5.7, 5.11, 28.93], [5.23, 4.38, 27.61], [5.73, 2.91, 27.64], [5.21, 1.99, 26.6], [5.75, 5.17, 26.34]], "largest_force_eV_per_A": 0.249}, "notes_on_the_results": {"warnings": ["The slab of MgB₇ carries a field, by which its levels are put 0.20 eV lower at the interface than in its middle. The values are less sure for that.", "Alone, the slab of MgB₇ has states deep in its gap, as a face that isn't fully reconstructed does. Its bare levels, the dipole and the work may therefore be far from a real surface's, and so may the line-up where the crystals hardly bond.", "The joined cell has next to no gap in r²SCAN, so the offsets depend on how the states there are filled."]}, "run_times": ["structure search with the learned potential PET-MAD and D3 (390 atoms): 1,836 s on 16 vCPUs (AMD EPYC).", "r²SCAN+rVV10 potentials and edges of a bulk crystal in our DFT code, 2 runs (2 to 32 atoms): 5 to 11 s each on 16 vCPUs (AMD EPYC, Intel Xeon).", "HSE06 band edges of a bulk crystal in our DFT code, 2 runs (2 to 32 atoms): 6 to 22 s each on 16 vCPUs (AMD EPYC, Intel Xeon).", "r²SCAN+rVV10 relaxation of a slab in our DFT code, 4 runs (192 to 390 atoms): 269 to 3,630 s each on 16 vCPUs (Intel Xeon).", "r²SCAN+rVV10 single point of a slab in our DFT code, 3 runs (192 to 390 atoms): 55 to 288 s each on 16 vCPUs (AMD EPYC, Intel Xeon)."]}